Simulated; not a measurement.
{"formula": "CaZnAl", "space_group": "Imm2", "property": "Bader charges", "method": {"name": "r²SCAN, with Bader's analysis of the density", "program": "our DFT code", "known_error": "In our tests on over 100 crystals, our DFT code's and VASP's mean charges of an element differed by 0.01 e in the median, and by about 0.3 e at most, in perchlorates, where our DFT code's match a calculation with all the electrons."}, "notes": ["A Bader charge is not an oxidation state: in a salt it's usually smaller, and in an alloy it also counts how the atoms share the space.", "Our own script averages the atoms' charges, and gives any maximum of the density on a bond between two like atoms of a non-metal or metalloid to those atoms.", "Electrons between the atoms, as in an electride, count as an atom's unless the density has a maximum there."], "values": {"mean_charges_e": {"Ca": 1.33, "Zn": -1.14, "Al": -0.19}, "mean_basin_volumes_Å3": {"Ca": 14.6, "Zn": 27.0, "Al": 23.2}}, "structure": {"cell": {"a": 4.536, "b": 7.285, "c": 7.837}, "sites": [["Ca", "2a", 0, 0, 0], ["Ca", "2b", 0, 0.5, 0.0792], ["Zn", "4d", 0, 0.2061, 0.3761], ["Al", "4d", 0, 0.3064, 0.7067]], "relaxed_in": "r²SCAN", "starting_structure": "a guess, made by putting other elements into another crystal's structure, and relaxing or resizing it with learned potentials"}, "ground_state": {"method": "r²SCAN", "program": "our DFT code", "energy_above_hull_meV_per_atom": 0, "magnetic_order": "none"}, "run_times": {"this_property": ["Our DFT code, r²SCAN single point with Bader charges (6 atoms, 768 k-points): 21 s on 4 vCPUs (AMD EPYC)."]}}